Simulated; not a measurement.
{"series": "Solutes and the host's own atoms diffusing along the coherent interface of Ir(111) with Ru(0001)", "what_changes": "the moving element", "about": "These values are gathered from the members' own records, and the series may have further members that aren't given here. A pair of members is compared in the methods that have both. The methods disagree on it if two put it in opposite orders, each by more than any stated margin, and it's otherwise too close to tell if one is within that margin. Signs are counted likewise. A percentage is null where the mean size is within the margin. Agreement between methods doesn't show that they're right.", "quantities": [{"quantity": "activation energy in the easiest direction, in eV", "methods_and_checks": ["r²SCAN forms and saddles in the DFT code, from a learned potential's search, with the other methods as single points on those structures, scaled to their own lattices. They're at 0 K, with one defect in a small periodic cell. Each activation energy counts from the lowest state in its own cell, so an interface that binds the mover can have a higher one than the crystal and still carry more. H, B, C, N and O were made to travel only as interstitials. Guests weren't tried inside the liner or cap. This sort missed its lab check, of activation energies along wires' interfaces. Differences between liners or caps were off by 0.39 eV, or 128% of their measured size. Real liners and caps are often amorphous, and ours are crystals."], "members": [{"member": "H", "note": "For H as an interstitial, at the interface: it probably lies lower just beyond the searched zone, so it may not stay at the interface.", "r²SCAN": 0.38, "PBEsol": 0.47, "RPBE": 0.37}, {"member": "B", "r²SCAN": 2.23, "PBEsol": 2.3, "RPBE": 2.13}, {"member": "C", "r²SCAN": 1.29, "PBEsol": 1.44, "RPBE": 1.26}, {"member": "N", "note": "For N as an interstitial, at the interface: it probably lies lower just beyond the searched zone, so it may not stay at the interface.", "r²SCAN": 1.09, "PBEsol": 1.02, "RPBE": 0.97}, {"member": "O", "r²SCAN": 1.68, "PBEsol": 1.57, "RPBE": 1.63}, {"member": "F", "r²SCAN": 2.93, "PBEsol": 2.91, "RPBE": 2.85}, {"member": "Si", "r²SCAN": 2.97, "PBEsol": 3.4, "RPBE": 2.77}, {"member": "S", "r²SCAN": 2.75, "PBEsol": 3.07, "RPBE": 2.68}, {"member": "Cl", "note": "For Cl as an interstitial, or on a site beside an interstitial Ir atom, at the interface: it probably lies lower just beyond the searched zone, so it may not stay at the interface.", "r²SCAN": 3.48, "PBEsol": 3.96, "RPBE": 3.33}, {"member": "Ir's own atoms", "note": "For the Ir interstitial, at the interface: the host can rebuild around it into a structure that is 0.57 eV lower in r²SCAN, at the relaxations' settings. That was set aside, so its forms here are only metastable, and a route through rebuilt ones might have a lower top.", "r²SCAN": 4.28, "PBEsol": 4.66, "RPBE": 4.02}, {"member": "Th", "r²SCAN": 3.05, "PBEsol": 3.45, "RPBE": 2.9}], "agreement": {"margin": 0.05, "all methods": {"on_each_member's_sign": {"agree": 11, "disagree": 0}, "on_each_pair's_order": {"agree": 51, "disagree": 2, "too_close_to_tell": 2}}, "PBEsol against r²SCAN": {"on_each_member's_sign": {"agree": 11, "disagree": 0}, "on_each_pair's_order": {"agree": 52, "disagree": 1, "too_close_to_tell": 2}, "mean_difference": 0.193, "mean_absolute_difference_as_percent_of_the_mean_size": 9.6, "mean_absolute_difference_in_changes_between_members_as_percent_of_their_mean_size": 18.8}, "RPBE against r²SCAN": {"on_each_member's_sign": {"agree": 11, "disagree": 0}, "on_each_pair's_order": {"agree": 53, "disagree": 0, "too_close_to_tell": 2}, "mean_difference": -0.111, "mean_absolute_difference_as_percent_of_the_mean_size": 4.7, "mean_absolute_difference_in_changes_between_members_as_percent_of_their_mean_size": 6.5}}}, {"quantity": "segregation energy of the lowest state, in eV (negative where it's bound)", "methods_and_checks": ["r²SCAN forms and saddles in the DFT code, from a learned potential's search, with the other methods as single points on those structures, scaled to their own lattices. They're at 0 K, with one defect in a small periodic cell. Each activation energy counts from the lowest state in its own cell, so an interface that binds the mover can have a higher one than the crystal and still carry more. H, B, C, N and O were made to travel only as interstitials. Guests weren't tried inside the liner or cap. This sort missed its lab check, of activation energies along wires' interfaces. Differences between liners or caps were off by 0.39 eV, or 128% of their measured size. Real liners and caps are often amorphous, and ours are crystals."], "members": [{"member": "H", "note": "For H as an interstitial, at the interface: it probably lies lower just beyond the searched zone, so it may not stay at the interface.", "r²SCAN": -0.37, "PBEsol": -0.35, "RPBE": -0.33}, {"member": "B", "r²SCAN": -0.23, "PBEsol": -0.24, "RPBE": -0.21}, {"member": "C", "r²SCAN": -0.5, "PBEsol": -0.47, "RPBE": -0.44}, {"member": "N", "note": "For N as an interstitial, at the interface: it probably lies lower just beyond the searched zone, so it may not stay at the interface.", "r²SCAN": -0.74, "PBEsol": -0.79, "RPBE": -0.71}, {"member": "O", "r²SCAN": -0.71, "PBEsol": -0.79, "RPBE": -0.71}, {"member": "F", "r²SCAN": -0.42, "PBEsol": -0.3, "RPBE": -0.3}, {"member": "Si", "r²SCAN": 0.02, "PBEsol": 0.01, "RPBE": 0.01}, {"member": "S", "r²SCAN": -0.24, "PBEsol": -0.25, "RPBE": -0.24}, {"member": "Cl", "note": "For Cl as an interstitial, or on a site beside an interstitial Ir atom, at the interface: it probably lies lower just beyond the searched zone, so it may not stay at the interface.", "r²SCAN": -0.5, "PBEsol": -0.67, "RPBE": -0.55}, {"member": "Th", "r²SCAN": 0.0, "PBEsol": -0.03, "RPBE": 0.01}], "agreement": {"margin": 0.05, "all methods": {"on_each_member's_sign": {"agree": 8, "disagree": 0, "too_close_to_tell": 2}, "on_each_pair's_order": {"agree": 39, "disagree": 0, "too_close_to_tell": 6}}, "PBEsol against r²SCAN": {"on_each_member's_sign": {"agree": 8, "disagree": 0, "too_close_to_tell": 2}, "on_each_pair's_order": {"agree": 39, "disagree": 0, "too_close_to_tell": 6}, "mean_difference": -0.019, "mean_absolute_difference_as_percent_of_the_mean_size": 14.2, "mean_absolute_difference_in_changes_between_members_as_percent_of_their_mean_size": 27.1}, "RPBE against r²SCAN": {"on_each_member's_sign": {"agree": 8, "disagree": 0, "too_close_to_tell": 2}, "on_each_pair's_order": {"agree": 40, "disagree": 0, "too_close_to_tell": 5}, "mean_difference": 0.022, "mean_absolute_difference_as_percent_of_the_mean_size": 9.1, "mean_absolute_difference_in_changes_between_members_as_percent_of_their_mean_size": 16.6}}}, {"quantity": "activation energy in the easiest direction less the perfect crystal's, in eV", "methods_and_checks": ["r²SCAN forms and saddles in the DFT code, from a learned potential's search, with the other methods as single points on those structures, scaled to their own lattices. They're at 0 K, with one defect in a small periodic cell. Each activation energy counts from the lowest state in its own cell, so an interface that binds the mover can have a higher one than the crystal and still carry more. H, B, C, N and O were made to travel only as interstitials. Guests weren't tried inside the liner or cap. This sort missed its lab check, of activation energies along wires' interfaces. Differences between liners or caps were off by 0.39 eV, or 128% of their measured size. Real liners and caps are often amorphous, and ours are crystals."], "members": [{"member": "H", "note": "For H as an interstitial, at the interface: it probably lies lower just beyond the searched zone, so it may not stay at the interface.", "r²SCAN": 0.08, "PBEsol": 0.04, "RPBE": 0.06}, {"member": "B", "r²SCAN": -0.17, "PBEsol": -0.2, "RPBE": -0.13}, {"member": "C", "r²SCAN": -0.26, "PBEsol": -0.3, "RPBE": -0.23}, {"member": "N", "note": "For N as an interstitial, at the interface: it probably lies lower just beyond the searched zone, so it may not stay at the interface.", "r²SCAN": -1.17, "PBEsol": -1.09, "RPBE": -1.04}, {"member": "O", "r²SCAN": -1.19, "PBEsol": -1.08, "RPBE": -1.0}, {"member": "F", "r²SCAN": -0.01, "PBEsol": -0.36, "RPBE": 0.04}, {"member": "Si", "r²SCAN": -0.25, "PBEsol": -0.21, "RPBE": -0.21}, {"member": "S", "r²SCAN": 0.04, "PBEsol": 0.05, "RPBE": 0.06}, {"member": "Cl", "note": "For Cl as an interstitial, or on a site beside an interstitial Ir atom, at the interface: it probably lies lower just beyond the searched zone, so it may not stay at the interface.", "r²SCAN": 0.29, "PBEsol": 0.49, "RPBE": 0.35}, {"member": "Ir's own atoms", "note": "For the Ir interstitial, at the interface: the host can rebuild around it into a structure that is 0.57 eV lower in r²SCAN, at the relaxations' settings. That was set aside, so its forms here are only metastable, and a route through rebuilt ones might have a lower top.", "r²SCAN": -0.04, "PBEsol": -0.04, "RPBE": -0.05}, {"member": "Th", "r²SCAN": 0.05, "PBEsol": 0.07, "RPBE": 0.04}], "agreement": {"margin": 0.05, "all methods": {"on_each_member's_sign": {"agree": 6, "disagree": 0, "too_close_to_tell": 5}, "on_each_pair's_order": {"agree": 42, "disagree": 4, "too_close_to_tell": 9}}, "PBEsol against r²SCAN": {"on_each_member's_sign": {"agree": 6, "disagree": 0, "too_close_to_tell": 5}, "on_each_pair's_order": {"agree": 44, "disagree": 3, "too_close_to_tell": 8}, "mean_difference": 0.0, "mean_absolute_difference_as_percent_of_the_mean_size": 25.9, "mean_absolute_difference_in_changes_between_members_as_percent_of_their_mean_size": 27.5}, "RPBE against r²SCAN": {"on_each_member's_sign": {"agree": 7, "disagree": 0, "too_close_to_tell": 4}, "on_each_pair's_order": {"agree": 46, "disagree": 0, "too_close_to_tell": 9}, "mean_difference": 0.0473, "mean_absolute_difference_as_percent_of_the_mean_size": 16.9, "mean_absolute_difference_in_changes_between_members_as_percent_of_their_mean_size": 13.4}}}, {"quantity": "activation energy of that mover's dilute flux in the easiest direction less the perfect crystal's, in eV (with the segregation energy counted)", "methods_and_checks": ["r²SCAN forms and saddles in the DFT code, from a learned potential's search, with the other methods as single points on those structures, scaled to their own lattices. They're at 0 K, with one defect in a small periodic cell. Each activation energy counts from the lowest state in its own cell, so an interface that binds the mover can have a higher one than the crystal and still carry more. H, B, C, N and O were made to travel only as interstitials. Guests weren't tried inside the liner or cap. This sort missed its lab check, of activation energies along wires' interfaces. Differences between liners or caps were off by 0.39 eV, or 128% of their measured size. Real liners and caps are often amorphous, and ours are crystals."], "members": [{"member": "H", "note": "For H as an interstitial, at the interface: it probably lies lower just beyond the searched zone, so it may not stay at the interface.", "r²SCAN": -0.29, "PBEsol": -0.31, "RPBE": -0.27}, {"member": "B", "r²SCAN": -0.41, "PBEsol": -0.43, "RPBE": -0.34}, {"member": "C", "r²SCAN": -0.75, "PBEsol": -0.77, "RPBE": -0.67}, {"member": "N", "note": "For N as an interstitial, at the interface: it probably lies lower just beyond the searched zone, so it may not stay at the interface.", "r²SCAN": -1.91, "PBEsol": -1.87, "RPBE": -1.75}, {"member": "O", "r²SCAN": -1.9, "PBEsol": -1.87, "RPBE": -1.72}, {"member": "F", "r²SCAN": -0.43, "PBEsol": -0.65, "RPBE": -0.26}, {"member": "Si", "r²SCAN": -0.23, "PBEsol": -0.2, "RPBE": -0.2}, {"member": "S", "r²SCAN": -0.2, "PBEsol": -0.19, "RPBE": -0.18}, {"member": "Cl", "note": "For Cl as an interstitial, or on a site beside an interstitial Ir atom, at the interface: it probably lies lower just beyond the searched zone, so it may not stay at the interface.", "r²SCAN": -0.21, "PBEsol": -0.18, "RPBE": -0.19}, {"member": "Th", "r²SCAN": 0.06, "PBEsol": 0.04, "RPBE": 0.06}], "agreement": {"margin": 0.05, "all methods": {"on_each_member's_sign": {"agree": 9, "disagree": 0, "too_close_to_tell": 1}, "on_each_pair's_order": {"agree": 39, "disagree": 1, "too_close_to_tell": 5}}, "PBEsol against r²SCAN": {"on_each_member's_sign": {"agree": 9, "disagree": 0, "too_close_to_tell": 1}, "on_each_pair's_order": {"agree": 40, "disagree": 0, "too_close_to_tell": 5}, "mean_difference": -0.016, "mean_absolute_difference_as_percent_of_the_mean_size": 6.9, "mean_absolute_difference_in_changes_between_members_as_percent_of_their_mean_size": 9.4}, "RPBE against r²SCAN": {"on_each_member's_sign": {"agree": 10, "disagree": 0}, "on_each_pair's_order": {"agree": 39, "disagree": 0, "too_close_to_tell": 6}, "mean_difference": 0.075, "mean_absolute_difference_as_percent_of_the_mean_size": 11.7, "mean_absolute_difference_in_changes_between_members_as_percent_of_their_mean_size": 10.9}}}]}